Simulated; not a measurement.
{"material": "Fddd TiGe₂(010) on Fm-3m SrS(100)", "family": "metals on semiconductors and insulators", "design": {"substrate": "SrS", "film": "TiGe2", "fit": 1}, "method": "One abrupt interface between two stoichiometric slabs in vacuum, at 0 K, with the film strained to the substrate. Indices are on the axes of each space group's standard setting. Each crystal was relaxed beforehand in r²SCAN+rVV10 in VASP. The learned potential PET-MAD ranked its faces and endings, and with D3 chose the arrangement, and but for magnetic metals and some other magnets set the film's thinning and inner displacements and each slab's far face, which DFT holds as they are. r²SCAN+rVV10 in our DFT code (PAW, 480 eV, dipole correction) relaxed up to 6 Å on each side of the interface, and the same atoms of each slab alone, for up to three pairs of endings. The values are those of the pair with the highest work of separation less the cost of its two cuts, which is the potential's less what the bare slabs gain in DFT. Band edges are those of the unstrained bulk crystals in HSE06, plus any spin–orbit shift from r²SCAN in VASP, lined up by the atoms' potentials in each slab's middle, and followed to the interface along any field there.", "check_against_measurements": {"summary": "The barriers were compared with published measurements on 249 pairs, whatever face was measured and with a pair's two barriers related by its measured gap, and were 0.45 eV off for electrons and 0.53 for holes (root mean square), with the largest misses on wide gaps. Their differences between two substrates under one metal beat predicting none, though for electrons only narrowly without the gaps of over 5 eV, but those between two metals on one substrate didn't: they were 0.44 eV off against 0.38, though 70% of those measured at 0.2 eV or more had the right sign. The works were compared with those of 62 pairs, mostly from liquid drops on ceramics or glass and then raised by 28% (the median by which the solid metals' calculated surface energies exceed their liquids' measured surface tensions), and were 0.76 J/m² too high on average, most of all on nitrides, SiC and diamond, and their differences were worse than predicting none (1.04 against 0.54 J/m²). The dipole is unchecked. Where two metals' barriers were calculated to differ by 0.65 eV or more, the measured difference was typically a third of that, so a ranking of metals is the calculation's, and may not hold in real contacts. The 25 electron barriers that were calculated at 0.6 eV or less, with 1.5 eV or more for holes, were 0.5 eV too low on average. About a fifth of the library was added after this comparison: most of its magnets, ordered alloys and semimetals, every crystal of over 24 atoms, and those with Pr, Nd or a noble gas. Eleven electron barriers with those metals, seven of them Cr's, were then 0.77 eV off, or 0.43 without Cr on BN, which was 2.2 eV too low. Three more were stopped unfinished.", "properties": {"electron barrier": {"bar": "missed, with an error in a change of substrate of 0.63 eV, against a bar of 0.40 and 1.31 for predicting no change", "least_change_taken_as_resolved": "0.65 eV"}, "hole barrier": {"bar": "missed, with an error in a change of substrate of 0.80 eV, against a bar of 0.40 and 1.71 for predicting no change", "least_change_taken_as_resolved": "0.8 eV"}}, "failed": {"a barrier's change between two metals on one substrate": "an error of 0.44 eV, against a bar of 0.40 and 0.38 for predicting no change", "work of separation": "an error in a change of 1.04 J/m², against a bar of 0.45 and 0.54 for predicting no change"}}, "known_limit": "Against measurements of liquid metals on crystals with a gap, this method's works of separation did worse than predicting no change. They are those of ideal, clean faces, and can be many times the measured ones, above all on diamond, SiC and nitrides. Our DFT code often warns that a k-mesh, which is shifted off Γ, lacks the crystal's symmetry. For 107 bulk crystals with that warning, the HSE06 gaps were within 0.1 eV of VASP's. Its effect on the slabs is untested.", "warnings": ["Nothing tests how far the two crystals would react in time, or whether this interface could be grown. Other faces, endings or oxygen contents can give very different values."], "substrate": {"formula": "SrS", "space_group": "Fm-3m", "lattice_lengths_A": [6.025, 6.025, 6.025], "face": "(100)", "cells_in_the_ending": 1, "outer_planes_before_relaxing": "SrS, SrS at 3.0 Å", "on_the_relaxed_bare_face": "each element's outermost atom lies at a depth of 0.0 Å for S and 0.1 Å for Sr", "hse06_gap_eV": 3.42, "r2scan_rvv10_gap_without_spin_orbit_coupling_eV": 2.86, "spin_orbit_coupling_included": true, "bare_ionisation_energy_eV": 5.22, "bare_electron_affinity_eV": 1.8}, "film": {"formula": "TiGe2", "space_group": "Fddd", "lattice_lengths_A": [5.016, 8.589, 8.74], "face": "(010)", "cells_in_the_ending": 1, "outer_planes_before_relaxing": "Ge, Ti at 0.7 Å, Ge at 1.4 Å, Ge at 2.1 Å", "on_the_relaxed_bare_face": "each element's outermost atom lies at a depth of 0.0 Å for Ge and 0.7 Å for Ti", "note": "The lattice lengths are the unstrained crystal's, and the bare levels the strained film's.", "bare_work_function_eV": 4.59}, "fit": "5 cells of TiGe₂(010) on 6 of SrS(100), with [30-1] along [011], in 108.9 Å² and 162 atoms; the film is strained by +1.5% and −2.1% in the plane and +0.3% along its normal", "values": {"electron_barrier_eV": 0.89, "hole_barrier_eV": 2.53, "work_of_separation_J_per_m2": 0.66, "shortest_distance_across_A": 2.57, "interface_dipole_eV": 1.9}, "standard_errors": {}, "definitions": {"electron_barrier_eV": "The substrate's conduction edge less the Fermi level.", "hole_barrier_eV": "The Fermi level less the substrate's valence edge.", "work_of_separation_J_per_m2": "The energy to part the interface into two relaxed slabs, with the film still strained.", "shortest_distance_across_A": "The shortest distance between an atom of the substrate and one of the film.", "interface_dipole_eV": "How far joining raises the film's levels against the substrate's, from where a common vacuum level puts them."}, "search": ["the learned potential PET-MAD, with D3's dispersion, relaxed 32 placings, and has a work of separation of 0.71 J/m² for this one", "SrS ends, before relaxing and in one cell of its face, in SrS, SrS at 3.0 Å", "TiGe₂ ends, before relaxing and in one cell of its face, in Ge, Ti at 0.7 Å, Ge at 1.4 Å, Ge at 2.1 Å"], "other_endings": [], "bonding": "shortest distance across 2.57 Å (Ge–S, the film's atom first); contacts within 1.17 times their covalent radii and 0.7 Å of both atoms' shortest: Ge–S 1.8 per nm² at 2.57–2.59 Å, Ti–S 2.8 per nm² at 2.67–3.03 Å, Ge–Sr 6.4 per nm² at 3.16–3.65 Å, Ti–Sr 3.7 per nm² at 3.64–3.84 Å", "structure": {"cell_A": [[-8.521, 0.0, 0.0], [-4.26, -12.781, 0.0], [0.0, 0.0, 43.2]], "symbols": "Sr S Sr S Sr S Sr S Sr S Sr S Sr S Sr S Sr S Sr S Sr S Sr S Sr S Sr S Sr S Sr S Sr S Sr S Sr S Sr S Sr S Sr S Sr S Sr S Sr S Sr S Sr S Sr S Sr S Sr S Sr S Sr S Sr S Sr S Sr S Sr S Ge Ti Ge Ge Ti Ge Ge Ti Ge Ge Ti Ge Ge Ti Ge Ge Ti Ge Ge Ti Ge Ge Ti Ge Ge Ti Ge Ge Ti Ge Ge Ti Ge Ge Ti Ge Ge Ti Ge Ge Ti Ge Ge Ti Ge Ge Ti Ge Ge Ti Ge Ge Ti Ge Ge Ti Ge Ge Ti Ge Ge Ti Ge Ge Ti Ge Ge Ti Ge Ge Ti Ge Ge Ti Ge Ge Ti Ge Ge Ti Ge Ge Ti Ge Ge Ti Ge Ge Ti Ge", "substrate_atoms": 72, "positions_from_the_learned_potential_A": [[-6.39, -6.39, 7.02], [-8.52, -4.26, 6.98], [-8.52, -8.52, 9.97], [-6.39, -6.39, 9.98], [-6.39, -6.39, 12.99], [-8.52, -8.52, 12.99], [-8.52, -8.52, 16.0], [-6.39, -6.39, 16.0], [-6.38, -6.4, 19.03], [-8.49, -8.54, 19.0], [-8.57, -8.45, 21.97], [-6.38, -6.47, 22.17], [-6.39, -2.13, 7.02], [-12.78, -12.78, 6.98], [-8.52, -4.26, 9.97], [-6.39, -2.13, 9.98], [-6.39, -2.13, 12.99], [-8.52, -4.26, 12.99], [-8.52, -4.26, 16.0], [-6.39, -2.13, 16.0], [-6.38, -2.13, 19.04], [-8.49, -4.26, 19.0], [-8.53, -4.29, 21.99], [-6.39, -2.09, 22.15], [-10.65, -6.39, 7.02], [-4.26, -4.26, 6.98], [-4.26, -8.52, 9.97], [-10.65, -6.39, 9.98], [-2.13, -6.39, 12.99], [-4.26, -8.52, 12.99], [-4.26, -8.52, 16.0], [-2.13, -6.39, 16.0], [-2.14, -6.39, 18.92], [-4.3, -8.54, 19.02], [-4.32, -8.54, 22.02], [-10.61, -6.35, 21.72], [-2.13, -2.13, 7.02], [-8.52, -12.78, 6.98], [-4.26, -4.26, 9.97], [-2.13, -2.13, 9.98], [-2.13, -2.13, 12.99], [-4.26, -4.26, 12.99], [-4.26, -4.26, 16.0], [-2.13, -2.13, 16.0], [-2.14, -2.15, 18.95], [-4.29, -4.26, 19.06], [-4.27, -4.27, 22.16], [-2.07, -2.21, 21.79], [-6.39, -10.65, 7.02], [-8.52, -8.52, 6.98], [-8.52, -12.78, 9.97], [-6.39, -10.65, 9.98], [-6.39, -10.65, 12.99], [-4.26, 0.0, 12.99], [-4.26, 0.0, 16.0], [-6.39, -10.65, 16.0], [-6.39, -10.69, 19.05], [-8.55, -12.77, 19.05], [-8.62, -12.75, 22.07], [-6.37, -10.88, 22.19], [-10.65, -10.65, 7.02], [-4.26, -8.52, 6.98], [-12.78, -12.78, 9.97], [-10.65, -10.65, 9.98], [-10.65, -10.65, 12.99], [0.0, 0.0, 12.99], [0.0, 0.0, 16.0], [-10.65, -10.65, 16.0], [-10.66, -10.62, 19.04], [-12.76, -12.78, 19.02], [-8.54, -0.08, 22.02], [-10.65, -10.43, 22.08], [-6.55, -1.97, 36.22], [-2.34, -1.96, 35.55], [-4.46, -0.66, 34.95], [-4.48, -3.22, 34.44], [-6.61, -1.94, 33.43], [-2.34, -1.95, 32.8], [-4.48, -0.67, 32.12], [-4.48, -3.22, 31.45], [-6.61, -1.94, 30.66], [-2.35, -1.94, 29.97], [-4.47, -0.66, 29.18], [-4.48, -3.2, 28.54], [-6.63, -1.92, 27.76], [-2.34, -1.95, 27.15], [-8.73, -3.29, 26.33], [-4.58, -3.25, 25.68], [-6.58, -1.84, 24.79], [-2.76, -1.79, 24.26], [-2.29, -4.52, 36.22], [-6.6, -4.52, 35.55], [-8.72, -3.21, 34.95], [-8.74, -5.77, 34.44], [-2.35, -4.5, 33.43], [-6.6, -4.5, 32.8], [-8.74, -3.22, 32.12], [-8.74, -5.78, 31.45], [-2.35, -4.5, 30.66], [-6.61, -4.5, 29.97], [-8.74, -3.22, 29.19], [-8.74, -5.77, 28.56], [-2.36, -4.5, 27.88], [-6.57, -4.49, 27.28], [-4.49, -5.83, 26.3], [-8.91, -5.95, 25.45], [-2.39, -4.37, 25.21], [-6.96, -4.35, 24.7], [-10.81, -9.64, 36.22], [-6.6, -9.63, 35.55], [-8.72, -8.33, 34.95], [-8.74, -10.89, 34.44], [-10.87, -9.61, 33.43], [-6.6, -9.61, 32.8], [-8.74, -8.34, 32.12], [-8.74, -10.89, 31.45], [-10.87, -9.61, 30.66], [-6.61, -9.61, 29.97], [-8.74, -8.33, 29.18], [-8.74, -10.87, 28.52], [-10.91, -9.6, 27.77], [-6.59, -9.6, 27.2], [-4.49, -10.94, 26.25], [-8.85, -10.99, 25.67], [-10.84, -9.53, 24.89], [-7.11, -9.4, 24.58], [-6.55, -7.08, 36.22], [-10.86, -7.08, 35.55], [-4.46, -5.77, 34.95], [-4.48, -8.33, 34.44], [-6.61, -7.06, 33.43], [-10.86, -7.06, 32.8], [-4.48, -5.78, 32.12], [-4.48, -8.33, 31.45], [-6.61, -7.05, 30.66], [-10.87, -7.05, 29.97], [-4.47, -5.78, 29.2], [-4.49, -8.32, 28.51], [-6.63, -7.04, 27.75], [-10.86, -7.06, 27.19], [-8.76, -8.35, 26.33], [-4.53, -8.39, 25.59], [-6.57, -6.89, 24.82], [-2.73, -6.79, 24.23], [-6.55, -12.19, 36.22], [-10.86, -12.19, 35.55], [-4.46, -10.88, 34.95], [-0.22, -0.66, 34.44], [-6.61, -12.17, 33.43], [-10.86, -12.17, 32.8], [-4.48, -10.89, 32.12], [-8.74, -0.66, 31.45], [-6.61, -12.17, 30.66], [-10.87, -12.17, 29.97], [-4.48, -10.89, 29.17], [-0.23, -0.67, 28.52], [-6.62, -12.17, 27.8], [-10.85, -12.17, 27.25], [-4.48, -0.7, 26.27], [-0.36, -0.82, 25.54], [-6.61, -12.01, 24.95], [-11.21, -12.06, 24.62]], "relaxed_positions_A": [[-6.39, -6.39, 7.02], [-8.52, -4.26, 6.98], [-8.52, -8.52, 9.97], [-6.39, -6.39, 9.98], [-6.39, -6.39, 12.99], [-8.52, -8.52, 12.99], [-8.52, -8.52, 16.0], [-6.39, -6.39, 16.0], [-6.41, -6.4, 19.03], [-8.51, -8.53, 19.02], [-8.6, -8.48, 22.03], [-6.42, -6.46, 22.16], [-6.39, -2.13, 7.02], [-12.78, -12.78, 6.98], [-8.52, -4.26, 9.97], [-6.39, -2.13, 9.98], [-6.39, -2.13, 12.99], [-8.52, -4.26, 12.99], [-8.52, -4.26, 16.0], [-6.39, -2.13, 16.0], [-6.4, -2.13, 19.03], [-8.51, -4.27, 19.0], [-8.55, -4.28, 22.0], [-6.42, -2.11, 22.13], [-10.65, -6.39, 7.02], [-4.26, -4.26, 6.98], [-4.26, -8.52, 9.97], [-10.65, -6.39, 9.98], [-2.13, -6.39, 12.99], [-4.26, -8.52, 12.99], [-4.26, -8.52, 16.0], [-2.13, -6.39, 16.0], [-2.16, -6.39, 18.91], [-4.31, -8.54, 19.01], [-4.36, -8.55, 22.03], [-10.66, -6.35, 21.71], [-2.13, -2.13, 7.02], [-8.52, -12.78, 6.98], [-4.26, -4.26, 9.97], [-2.13, -2.13, 9.98], [-2.13, -2.13, 12.99], [-4.26, -4.26, 12.99], [-4.26, -4.26, 16.0], [-2.13, -2.13, 16.0], [-2.16, -2.14, 18.94], [-4.31, -4.27, 19.04], [-4.3, -4.28, 22.14], [-2.12, -2.2, 21.77], [-6.39, -10.65, 7.02], [-8.52, -8.52, 6.98], [-8.52, -12.78, 9.97], [-6.39, -10.65, 9.98], [-6.39, -10.65, 12.99], [-4.26, 0.0, 12.99], [-4.26, 0.0, 16.0], [-6.39, -10.65, 16.0], [-6.42, -10.69, 19.04], [-8.57, -12.78, 19.04], [-8.63, -12.77, 22.08], [-6.42, -10.86, 22.1], [-10.65, -10.65, 7.02], [-4.26, -8.52, 6.98], [-12.78, -12.78, 9.97], [-10.65, -10.65, 9.98], [-10.65, -10.65, 12.99], [0.0, 0.0, 12.99], [0.0, 0.0, 16.0], [-10.65, -10.65, 16.0], [-10.68, -10.63, 19.03], [-12.78, -12.78, 19.02], [-8.55, -0.04, 22.03], [-10.71, -10.46, 22.06], [-6.53, -1.95, 36.28], [-2.32, -1.94, 35.61], [-4.44, -0.64, 35.01], [-4.46, -3.2, 34.5], [-6.59, -1.92, 33.49], [-2.32, -1.92, 32.86], [-4.46, -0.65, 32.18], [-4.46, -3.2, 31.51], [-6.59, -1.92, 30.72], [-2.33, -1.92, 30.03], [-4.45, -0.64, 29.18], [-4.46, -3.2, 28.58], [-6.6, -1.91, 27.8], [-2.32, -1.94, 27.19], [-8.68, -3.22, 26.33], [-4.54, -3.22, 25.62], [-6.57, -1.85, 24.78], [-2.6, -1.8, 24.28], [-2.27, -4.5, 36.28], [-6.58, -4.5, 35.61], [-8.7, -3.19, 35.01], [-8.72, -5.75, 34.5], [-2.33, -4.48, 33.49], [-6.58, -4.48, 32.86], [-8.72, -3.2, 32.18], [-8.72, -5.76, 31.51], [-2.33, -4.48, 30.72], [-6.59, -4.48, 30.03], [-8.71, -3.21, 29.21], [-8.71, -5.76, 28.59], [-2.33, -4.48, 27.91], [-6.55, -4.49, 27.3], [-4.45, -5.78, 26.33], [-8.89, -5.97, 25.47], [-2.36, -4.38, 25.22], [-6.96, -4.36, 24.73], [-10.79, -9.62, 36.28], [-6.58, -9.61, 35.61], [-8.7, -8.31, 35.01], [-8.72, -10.87, 34.5], [-10.85, -9.59, 33.49], [-6.58, -9.59, 32.86], [-8.72, -8.32, 32.18], [-8.72, -10.87, 31.51], [-10.85, -9.59, 30.72], [-6.59, -9.59, 30.03], [-8.72, -8.31, 29.2], [-8.7, -10.86, 28.58], [-10.86, -9.58, 27.82], [-6.56, -9.61, 27.23], [-4.41, -10.91, 26.21], [-8.78, -10.91, 25.58], [-10.84, -9.52, 24.94], [-6.82, -9.4, 24.58], [-6.53, -7.06, 36.28], [-10.84, -7.06, 35.61], [-4.44, -5.75, 35.01], [-4.46, -8.31, 34.5], [-6.59, -7.04, 33.49], [-10.84, -7.04, 32.86], [-4.46, -5.76, 32.18], [-4.46, -8.31, 31.51], [-6.59, -7.03, 30.72], [-10.85, -7.03, 30.03], [-4.46, -5.76, 29.22], [-4.46, -8.31, 28.55], [-6.6, -7.03, 27.79], [-10.83, -7.03, 27.21], [-8.72, -8.36, 26.32], [-4.47, -8.31, 25.57], [-6.56, -6.91, 24.85], [-2.58, -6.83, 24.2], [-6.53, -12.17, 36.28], [-10.84, -12.17, 35.61], [-4.44, -10.86, 35.01], [-0.2, -0.64, 34.5], [-6.59, -12.15, 33.49], [-10.84, -12.15, 32.86], [-4.46, -10.87, 32.18], [-8.72, -0.64, 31.51], [-6.59, -12.15, 30.72], [-10.85, -12.15, 30.03], [-4.45, -10.88, 29.18], [-0.2, -0.65, 28.57], [-6.58, -12.15, 27.81], [-10.82, -12.14, 27.28], [-4.44, -0.66, 26.27], [-0.31, -0.77, 25.46], [-6.59, -12.03, 25.01], [-10.99, -12.1, 24.63]], "largest_force_eV_per_A": 0.077}, "run_times": ["structure search with the learned potential PET-MAD and D3 (162 atoms): 185 s on 16 vCPUs (AMD EPYC).", "r²SCAN+rVV10 potentials and edges of a bulk crystal in our DFT code (2 atoms): 4 s on 16 vCPUs (AMD EPYC).", "HSE06 band edges of a bulk crystal in our DFT code (2 atoms): 4 s on 16 vCPUs (AMD EPYC).", "r²SCAN+rVV10 relaxation of a slab in our DFT code, 3 runs (72 to 162 atoms): 59 to 462 s each on 16 vCPUs (AMD EPYC, Intel Xeon).", "r²SCAN+rVV10 single point of a slab in our DFT code (162 atoms): 319 s on 60 vCPUs (Intel Xeon).", "r²SCAN+rVV10 single point of a slab in our DFT code, 2 runs (72 to 90 atoms): 106 to 425 s each on 16 vCPUs (AMD EPYC, Intel Xeon)."]}